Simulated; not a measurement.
{"material": "I4/mmm Pt₂Si(112) on P4₂/nmc Zn₃P₂(100)", "family": "metals on semiconductors and insulators", "design": {"substrate": "Zn3P2", "film": "Pt2Si", "fit": 1}, "method": "One abrupt interface between two stoichiometric slabs in vacuum, at 0 K, with the film strained to the substrate. Indices are on the axes of each space group's standard setting. Each crystal was relaxed beforehand in r²SCAN+rVV10 in VASP. The learned potential PET-MAD ranked its faces and endings, and with D3 chose the arrangement, and but for magnetic metals and some other magnets set the film's thinning and inner displacements and each slab's far face, which DFT holds as they are. r²SCAN+rVV10 in our DFT code (PAW, 480 eV, dipole correction) relaxed up to 6 Å on each side of the interface, and the same atoms of each slab alone, for up to three pairs of endings. The values are those of the pair with the highest work of separation less the cost of its two cuts, which is the potential's less what the bare slabs gain in DFT. Band edges are those of the unstrained bulk crystals in HSE06, plus any spin–orbit shift from r²SCAN in VASP, lined up by the atoms' potentials in each slab's middle, and followed to the interface along any field there.", "check_against_measurements": {"summary": "The barriers were compared with published measurements on 249 pairs, whatever face was measured and with a pair's two barriers related by its measured gap, and were 0.45 eV off for electrons and 0.53 for holes (root mean square), with the largest misses on wide gaps. Their differences between two substrates under one metal beat predicting none, though for electrons only narrowly without the gaps of over 5 eV, but those between two metals on one substrate didn't: they were 0.44 eV off against 0.38, though 70% of those measured at 0.2 eV or more had the right sign. The works were compared with those of 62 pairs, mostly from liquid drops on ceramics or glass and then raised by 28% (the median by which the solid metals' calculated surface energies exceed their liquids' measured surface tensions), and were 0.76 J/m² too high on average, most of all on nitrides, SiC and diamond, and their differences were worse than predicting none (1.04 against 0.54 J/m²). The dipole is unchecked. Where two metals' barriers were calculated to differ by 0.65 eV or more, the measured difference was typically a third of that, so a ranking of metals is the calculation's, and may not hold in real contacts. The 25 electron barriers that were calculated at 0.6 eV or less, with 1.5 eV or more for holes, were 0.5 eV too low on average. About a fifth of the library was added after this comparison: most of its magnets, ordered alloys and semimetals, every crystal of over 24 atoms, and those with Pr, Nd or a noble gas. Eleven electron barriers with those metals, seven of them Cr's, were then 0.77 eV off, or 0.43 without Cr on BN, which was 2.2 eV too low. Three more were stopped unfinished.", "properties": {"electron barrier": {"bar": "missed, with an error in a change of substrate of 0.63 eV, against a bar of 0.40 and 1.31 for predicting no change", "least_change_taken_as_resolved": "0.65 eV"}, "hole barrier": {"bar": "missed, with an error in a change of substrate of 0.80 eV, against a bar of 0.40 and 1.71 for predicting no change", "least_change_taken_as_resolved": "0.8 eV"}}, "failed": {"a barrier's change between two metals on one substrate": "an error of 0.44 eV, against a bar of 0.40 and 0.38 for predicting no change", "work of separation": "an error in a change of 1.04 J/m², against a bar of 0.45 and 0.54 for predicting no change"}}, "known_limit": "Against measurements of liquid metals on crystals with a gap, this method's works of separation did worse than predicting no change. They are those of ideal, clean faces, and can be many times the measured ones, above all on diamond, SiC and nitrides.", "warnings": ["Only those faces of Zn₃P₂ that have small cells were tried, so it may have one of lower energy.", "Nothing tests how far the two crystals would react in time, or whether this interface could be grown. Other faces, endings or oxygen contents can give very different values."], "substrate": {"formula": "Zn3P2", "space_group": "P4_2/nmc", "lattice_lengths_A": [7.996, 7.996, 11.306], "face": "(100)", "cells_in_the_ending": 1, "outer_planes_before_relaxing": "Zn₄P₄, Zn₂ at 0.5 Å, Zn₆P₄ at 2.3 Å", "on_the_relaxed_bare_face": "each element's outermost atom lies at a depth of 0.0 Å for P and 0.2 Å for Zn", "hse06_gap_eV": 1.17, "r2scan_rvv10_gap_without_spin_orbit_coupling_eV": 0.67, "spin_orbit_coupling_included": true, "bare_ionisation_energy_eV": 5.2, "bare_electron_affinity_eV": 4.03}, "film": {"formula": "Pt2Si", "space_group": "I4/mmm", "lattice_lengths_A": [3.938, 3.938, 5.954], "face": "(112)", "cells_in_the_ending": 1, "outer_planes_before_relaxing": "Pt₂Si, Pt₂Si at 2.0 Å", "on_the_relaxed_bare_face": "each element's outermost atom lies at a depth of 0.0 Å for Si and 0.1 Å for Pt", "note": "The lattice lengths are the unstrained crystal's, and the bare levels the strained film's.", "bare_work_function_eV": 5.36}, "fit": "4 cells of Pt₂Si(112) on 1 of Zn₃P₂(100), with [11-1] along [010], in 90.4 Å² and 192 atoms; the film is strained by +1.5% and −1.9% in the plane and +0.4% along its normal", "values": {"electron_barrier_eV": 0.4, "hole_barrier_eV": 0.77, "work_of_separation_J_per_m2": 2.03, "shortest_distance_across_A": 2.39, "interface_dipole_eV": 0.93}, "standard_errors": {"work_of_separation_J_per_m2": 0.02, "electron_barrier_eV": 0.07, "hole_barrier_eV": 0.07, "interface_dipole_eV": 0.04}, "definitions": {"electron_barrier_eV": "The substrate's conduction edge less the Fermi level.", "hole_barrier_eV": "The Fermi level less the substrate's valence edge.", "work_of_separation_J_per_m2": "The energy to part the interface into two relaxed slabs, with the film still strained.", "shortest_distance_across_A": "The shortest distance between an atom of the substrate and one of the film.", "interface_dipole_eV": "How far joining raises the film's levels against the substrate's, from where a common vacuum level puts them.", "standard_errors": "Rough allowances for tied endings, a field in a slab, charge in r²SCAN's bands or a semimetal's gap on the k-mesh. They aren't statistical, and leave out the method's own error."}, "search": ["the learned potential PET-MAD, with D3's dispersion, relaxed 30 placings of 3 pairs of endings, and has a work of separation of 2.22 J/m² for this one", "Zn₃P₂ ends, before relaxing and in one cell of its face, in Zn₄P₄, Zn₂ at 0.5 Å, Zn₆P₄ at 2.3 Å", "Pt₂Si ends, before relaxing and in one cell of its face, in Pt₂Si, Pt₂Si at 2.0 Å"], "other_endings": ["in the same DFT with Zn₃P₂ ending in Zn₆P₄, Zn₄P₄ at 1.9 Å, Zn₂ at 2.3 Å, which ranks 0.03 J/m² behind: electron barrier 0.55 eV, hole barrier 0.62 eV, dipole +0.84 eV and work of separation 2.00 J/m², with a bare ionisation energy of 5.14 eV for Zn₃P₂ and Pt–P nearest across (its joined cell's furthest atom, of Si, moved 0.35 Å)", "in the same DFT with Zn₃P₂ ending in Zn₃P₂, Zn₆P₄ at 2.0 Å (the cut goes through a plane of Zn₆P₄, and leaves it partly filled, with Zn₃P₂), which ranks 0.52 J/m² behind: electron barrier 1.02 eV, hole barrier 0.15 eV, dipole +0.14 eV and work of separation 1.47 J/m², with a bare ionisation energy of 5.37 eV for Zn₃P₂ and Pt–P nearest across (its joined cell's furthest atom, of Si, moved 0.73 Å; less sure, for charge in r²SCAN's own bands)", "another pair of endings ties with the first, in this ranking or in the potential's alone, so its values could have come first"], "bonding": "shortest distance across 2.39 Å (Pt–P, the film's atom first); contacts within 1.17 times their covalent radii and 0.7 Å of both atoms' shortest: Pt–P 8.8 per nm² at 2.39–2.54 Å, Si–Zn 5.5 per nm² at 2.50–2.70 Å, Pt–Zn 13.3 per nm² at 2.72–2.91 Å", "structure": {"cell_A": [[7.996, 0.0, 0.0], [0.0, 11.306, 0.0], [0.0, 0.0, 48.0]], "symbols": "Zn Zn Zn Zn Zn Zn P P P P Zn Zn P P Zn Zn P P Zn Zn Zn Zn Zn Zn Zn Zn P P P P Zn Zn P P Zn Zn P P Zn Zn Zn Zn Zn Zn Zn Zn P P P P Zn Zn P P Zn Zn P P Zn Zn Zn Zn Zn Zn Zn Zn P P P P Zn Zn P P Zn Zn P P Zn Zn Zn Zn Zn Zn Zn Zn P P P P Zn Zn P P Zn Zn P P Zn Zn Zn Zn Zn Zn Zn Zn P P P P Zn Zn P P Zn Zn P P Zn Zn Pt Pt Si Pt Pt Si Pt Pt Si Pt Pt Si Pt Pt Si Pt Pt Si Pt Pt Si Pt Pt Si Pt Pt Si Pt Pt Si Pt Pt Si Pt Pt Si Pt Pt Si Pt Pt Si Pt Pt Si Pt Pt Si Pt Pt Si Pt Pt Si Pt Pt Si Pt Pt Si Pt Pt Si Pt Pt Si Pt Pt Si Pt Pt Si", "substrate_atoms": 120, "positions_from_the_learned_potential_A": [[2.53, 4.13, 7.64], [5.47, 4.11, 7.64], [6.01, 7.54, 7.37], [1.99, 7.54, 7.37], [6.55, 1.63, 7.7], [1.49, 1.64, 7.68], [0.0, 3.18, 6.89], [8.0, 8.48, 6.94], [4.0, 8.45, 6.96], [3.99, 2.56, 6.84], [0.0, 10.11, 8.55], [3.99, 10.13, 8.48], [2.01, 5.75, 9.13], [5.99, 5.75, 9.13], [0.01, 4.2, 9.09], [4.01, 1.66, 9.06], [2.01, 11.27, 9.13], [5.98, 11.27, 9.14], [0.0, 7.16, 9.15], [4.0, 7.2, 9.2], [1.73, 1.33, 11.11], [6.27, 1.33, 11.12], [6.0, 9.63, 11.15], [2.0, 9.63, 11.15], [5.7, 4.45, 11.11], [2.3, 4.46, 11.11], [4.0, 2.83, 11.06], [4.0, 8.49, 11.14], [0.0, 8.5, 11.09], [8.0, 2.92, 11.06], [4.0, 6.86, 12.83], [0.0, 6.96, 12.83], [2.03, 0.0, 13.06], [5.97, 0.0, 13.06], [4.0, 1.66, 13.06], [0.0, 4.0, 13.11], [1.97, 5.65, 13.12], [6.03, 5.65, 13.12], [4.0, 10.0, 13.35], [0.0, 10.1, 13.35], [2.26, 4.35, 15.09], [5.74, 4.35, 15.09], [6.02, 7.31, 15.09], [1.97, 7.31, 15.09], [6.26, 1.21, 15.09], [1.74, 1.21, 15.09], [0.0, 2.79, 15.09], [0.0, 8.52, 15.09], [4.0, 8.43, 15.09], [4.0, 2.77, 15.09], [0.0, 10.1, 16.82], [4.0, 10.0, 16.83], [1.97, 5.65, 17.06], [6.03, 5.65, 17.06], [0.0, 4.0, 17.06], [4.0, 1.66, 17.11], [2.03, 0.0, 17.12], [5.97, 0.0, 17.12], [0.0, 6.96, 17.35], [4.0, 6.86, 17.35], [1.74, 1.31, 19.09], [6.26, 1.31, 19.09], [5.97, 9.65, 19.09], [2.02, 9.65, 19.09], [5.74, 4.45, 19.09], [2.26, 4.45, 19.09], [4.0, 2.86, 19.09], [4.0, 8.44, 19.09], [0.0, 8.53, 19.09], [0.0, 2.88, 19.09], [4.0, 6.86, 20.82], [0.0, 6.96, 20.82], [2.03, 0.0, 21.05], [5.97, 0.0, 21.05], [4.0, 1.66, 21.06], [0.0, 4.0, 21.11], [1.97, 5.65, 21.12], [6.03, 5.65, 21.12], [4.0, 10.0, 21.34], [0.0, 10.1, 21.35], [2.26, 4.35, 23.08], [5.74, 4.35, 23.08], [6.02, 7.31, 23.08], [1.97, 7.31, 23.08], [6.26, 1.21, 23.08], [1.74, 1.21, 23.08], [0.0, 2.79, 23.08], [0.0, 8.52, 23.08], [4.0, 8.43, 23.08], [4.0, 2.77, 23.08], [7.99, 10.08, 24.83], [3.99, 10.0, 24.81], [1.97, 5.68, 25.03], [6.03, 5.67, 25.03], [0.02, 4.02, 25.06], [4.0, 1.64, 25.1], [2.02, 11.3, 25.1], [5.96, 11.3, 25.1], [0.0, 6.98, 25.33], [4.0, 6.9, 25.3], [1.75, 1.41, 26.98], [6.27, 1.39, 26.97], [5.96, 9.66, 26.97], [2.03, 9.66, 26.98], [5.72, 4.41, 26.99], [2.33, 4.45, 27.0], [4.0, 2.81, 27.12], [3.99, 8.43, 27.11], [7.99, 8.53, 27.12], [7.99, 2.94, 27.11], [3.95, 6.9, 28.92], [7.93, 6.89, 28.84], [1.98, 0.1, 28.95], [6.03, 0.1, 28.95], [4.01, 1.54, 29.06], [7.96, 4.14, 29.08], [1.95, 5.59, 29.0], [5.91, 5.58, 29.01], [4.01, 10.06, 29.03], [0.01, 10.06, 29.1], [4.05, 7.02, 41.05], [4.05, 4.26, 41.05], [6.05, 5.64, 41.16], [6.04, 4.22, 39.08], [6.04, 7.06, 39.07], [4.04, 8.47, 39.16], [4.03, 7.06, 37.08], [4.03, 4.22, 37.08], [6.02, 5.64, 37.09], [6.02, 4.23, 35.08], [6.03, 7.05, 35.07], [4.03, 8.47, 35.07], [4.02, 7.06, 33.07], [4.02, 4.26, 33.09], [6.03, 5.64, 32.99], [6.06, 4.22, 30.97], [6.03, 7.07, 30.94], [4.02, 8.46, 31.1], [4.05, 1.36, 41.05], [4.05, 9.92, 41.05], [6.05, 11.3, 41.16], [6.04, 9.88, 39.08], [6.04, 1.4, 39.07], [4.04, 2.82, 39.16], [4.03, 1.41, 37.08], [4.03, 9.87, 37.08], [6.02, 11.29, 37.09], [6.02, 9.89, 35.07], [6.02, 1.39, 35.07], [4.02, 2.82, 35.08], [4.02, 1.42, 33.08], [4.02, 9.89, 33.07], [6.01, 11.3, 32.98], [6.01, 9.87, 30.95], [5.95, 1.42, 30.97], [4.0, 2.94, 31.12], [0.05, 7.02, 41.05], [0.05, 4.26, 41.05], [2.05, 5.64, 41.16], [2.05, 4.22, 39.08], [2.05, 7.06, 39.07], [0.05, 8.47, 39.16], [0.03, 7.06, 37.08], [0.03, 4.22, 37.08], [2.03, 5.64, 37.09], [2.02, 4.23, 35.08], [2.02, 7.05, 35.07], [0.03, 8.47, 35.07], [0.03, 7.04, 33.07], [0.02, 4.21, 33.09], [2.01, 5.64, 32.99], [1.95, 4.22, 30.96], [2.03, 7.07, 30.93], [0.02, 8.45, 31.11], [0.05, 1.36, 41.05], [0.05, 9.92, 41.05], [2.05, 11.3, 41.16], [2.05, 9.88, 39.08], [2.05, 1.4, 39.07], [0.05, 2.82, 39.16], [0.03, 1.41, 37.08], [0.03, 9.87, 37.08], [2.03, 11.29, 37.09], [2.03, 9.89, 35.07], [2.03, 1.39, 35.08], [0.03, 2.81, 35.08], [0.02, 1.37, 33.08], [0.02, 9.88, 33.07], [2.03, 11.3, 32.99], [2.02, 9.87, 30.95], [2.07, 1.42, 30.97], [0.01, 2.71, 31.13]], "relaxed_positions_A": [[2.53, 4.13, 7.64], [5.47, 4.11, 7.64], [6.01, 7.54, 7.37], [1.99, 7.54, 7.37], [6.55, 1.63, 7.7], [1.49, 1.64, 7.68], [0.0, 3.18, 6.89], [8.0, 8.48, 6.94], [4.0, 8.45, 6.96], [3.99, 2.56, 6.84], [0.0, 10.11, 8.55], [3.99, 10.13, 8.48], [2.01, 5.75, 9.13], [5.99, 5.75, 9.13], [0.01, 4.2, 9.09], [4.01, 1.66, 9.06], [2.01, 11.27, 9.13], [5.98, 11.27, 9.14], [0.0, 7.16, 9.15], [4.0, 7.2, 9.2], [1.73, 1.33, 11.11], [6.27, 1.33, 11.12], [6.0, 9.63, 11.15], [2.0, 9.63, 11.15], [5.7, 4.45, 11.11], [2.3, 4.46, 11.11], [4.0, 2.83, 11.06], [4.0, 8.49, 11.14], [0.0, 8.5, 11.09], [8.0, 2.92, 11.06], [4.0, 6.86, 12.83], [0.0, 6.96, 12.83], [2.03, 0.0, 13.06], [5.97, 0.0, 13.06], [4.0, 1.66, 13.06], [0.0, 4.0, 13.11], [1.97, 5.65, 13.12], [6.03, 5.65, 13.12], [4.0, 10.0, 13.35], [0.0, 10.1, 13.35], [2.26, 4.35, 15.09], [5.74, 4.35, 15.09], [6.02, 7.31, 15.09], [1.97, 7.31, 15.09], [6.26, 1.21, 15.09], [1.74, 1.21, 15.09], [0.0, 2.79, 15.09], [0.0, 8.52, 15.09], [4.0, 8.43, 15.09], [4.0, 2.77, 15.09], [0.0, 10.1, 16.82], [4.0, 10.0, 16.83], [1.97, 5.65, 17.06], [6.03, 5.65, 17.06], [0.0, 4.0, 17.06], [4.0, 1.66, 17.11], [2.03, 0.0, 17.12], [5.97, 0.0, 17.12], [0.0, 6.96, 17.35], [4.0, 6.86, 17.35], [1.74, 1.31, 19.09], [6.26, 1.31, 19.09], [5.97, 9.65, 19.09], [2.02, 9.65, 19.09], [5.74, 4.45, 19.09], [2.26, 4.45, 19.09], [4.0, 2.86, 19.09], [4.0, 8.44, 19.09], [0.0, 8.53, 19.09], [0.0, 2.88, 19.09], [4.0, 6.86, 20.82], [0.0, 6.96, 20.82], [2.03, 0.0, 21.05], [5.97, 0.0, 21.05], [4.0, 1.66, 21.06], [0.0, 4.0, 21.11], [1.97, 5.65, 21.12], [6.03, 5.65, 21.12], [4.0, 10.0, 21.34], [0.0, 10.1, 21.35], [2.26, 4.35, 23.08], [5.74, 4.35, 23.08], [6.02, 7.31, 23.08], [1.97, 7.31, 23.08], [6.26, 1.21, 23.08], [1.74, 1.21, 23.08], [0.0, 2.79, 23.08], [0.0, 8.52, 23.08], [4.0, 8.43, 23.08], [4.0, 2.77, 23.08], [7.99, 10.06, 24.85], [3.99, 9.98, 24.84], [1.97, 5.67, 25.03], [6.02, 5.67, 25.04], [0.01, 4.01, 25.06], [4.0, 1.62, 25.1], [2.02, 11.29, 25.1], [5.97, 11.29, 25.09], [-0.0, 6.95, 25.38], [4.0, 6.85, 25.37], [1.76, 1.4, 26.97], [6.25, 1.39, 26.96], [5.96, 9.66, 27.03], [2.03, 9.66, 27.03], [5.72, 4.41, 27.01], [2.31, 4.43, 27.02], [4.0, 2.81, 27.11], [3.99, 8.42, 27.12], [7.99, 8.52, 27.13], [7.99, 2.92, 27.1], [3.98, 6.89, 28.96], [7.97, 6.9, 28.87], [1.98, 0.09, 28.96], [6.01, 0.09, 28.96], [4.0, 1.55, 29.06], [7.99, 4.14, 29.07], [2.0, 5.59, 29.03], [5.97, 5.59, 29.03], [3.99, 10.05, 29.07], [-0.0, 10.12, 29.16], [4.06, 7.01, 41.08], [4.05, 4.26, 41.08], [6.05, 5.64, 41.19], [6.05, 4.22, 39.11], [6.05, 7.05, 39.1], [4.05, 8.46, 39.19], [4.03, 7.05, 37.11], [4.03, 4.22, 37.11], [6.03, 5.64, 37.12], [6.02, 4.23, 35.1], [6.03, 7.04, 35.09], [4.03, 8.47, 35.1], [4.02, 7.05, 33.09], [4.02, 4.26, 33.11], [6.03, 5.64, 33.01], [6.07, 4.23, 30.99], [5.99, 7.08, 30.97], [3.99, 8.47, 31.16], [4.06, 1.36, 41.08], [4.05, 9.91, 41.08], [6.05, 11.29, 41.19], [6.05, 9.87, 39.11], [6.05, 1.4, 39.1], [4.05, 2.81, 39.19], [4.03, 1.4, 37.11], [4.03, 9.87, 37.11], [6.03, 11.29, 37.12], [6.03, 9.88, 35.09], [6.02, 1.39, 35.09], [4.03, 2.81, 35.12], [4.02, 1.42, 33.1], [4.02, 9.9, 33.1], [6.01, 11.29, 33.02], [5.99, 9.86, 30.98], [5.96, 1.41, 31.0], [4.01, 2.93, 31.15], [0.06, 7.01, 41.08], [0.06, 4.26, 41.08], [2.06, 5.64, 41.19], [2.05, 4.22, 39.11], [2.05, 7.05, 39.1], [0.05, 8.46, 39.19], [0.04, 7.05, 37.11], [0.04, 4.22, 37.11], [2.03, 5.64, 37.12], [2.03, 4.23, 35.09], [2.03, 7.04, 35.09], [0.03, 8.46, 35.1], [0.02, 7.02, 33.09], [0.02, 4.2, 33.11], [2.01, 5.64, 33.01], [1.96, 4.23, 30.99], [1.99, 7.08, 30.97], [-0.0, 8.45, 31.15], [0.06, 1.36, 41.08], [0.06, 9.91, 41.08], [2.06, 11.29, 41.19], [2.05, 9.87, 39.11], [2.05, 1.4, 39.1], [0.05, 2.81, 39.19], [0.04, 1.4, 37.11], [0.04, 9.87, 37.11], [2.03, 11.29, 37.12], [2.03, 9.88, 35.09], [2.03, 1.39, 35.09], [0.03, 2.81, 35.12], [0.02, 1.36, 33.11], [0.02, 9.88, 33.1], [2.03, 11.29, 33.02], [2.0, 9.86, 30.98], [2.06, 1.41, 31.0], [0.01, 2.71, 31.16]], "largest_force_eV_per_A": 0.015}, "run_times": ["structure search with the learned potential PET-MAD and D3 (192 atoms): 616 s on 16 vCPUs (AMD EPYC).", "r²SCAN+rVV10 potentials and edges of a bulk crystal in our DFT code (40 atoms): 21 s on 16 vCPUs (AMD EPYC).", "HSE06 band edges of a bulk crystal in our DFT code (40 atoms): 12 s on 60 vCPUs (AMD EPYC).", "r²SCAN+rVV10 relaxation of a slab in our DFT code, 7 runs (72 to 192 atoms): 85 to 574 s each on 16 vCPUs (AMD EPYC, Intel Xeon).", "r²SCAN+rVV10 single point of a slab in our DFT code, 3 runs (192 atoms): 351 to 441 s each on 60 vCPUs (Intel Xeon).", "r²SCAN+rVV10 single point of a slab in our DFT code, 4 runs (72 to 120 atoms): 68 to 261 s each on 16 vCPUs (AMD EPYC)."]}